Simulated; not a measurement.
{"formula": "Sc3Mg3CuGe2", "space_group": "P-62m", "property": "plasma frequency and Fermi velocity", "method": {"name": "r²SCAN", "program": "The DFT code and BoltzTraP2 26.3.1", "known_error": "In our tests on 28 metals, its plasma frequencies missed the measured ones by 13% in the median and were mostly too high, most of all in the magnets Fe and FeSn, at 1.7 and 2.6 times the measured."}, "notes": ["BoltzTraP2 interpolated the bands from 1610 irreducible k-points. The sums over the Fermi surface are at 300 K, without spin–orbit coupling. The plasma frequency is Drude's, unscreened. All electrons are taken to have one mean free path λ, which isn't calculated. Correlations that make electrons heavier are left out."], "structure": {"cell": {"a": 6.979, "c": 4.041}, "sites": [["Sc", "3f", 0.4153, 0, 0], ["Mg", "3g", 0.7558, 0, 0.5], ["Cu", "1a", 0, 0, 0], ["Ge", "2d", "1/3", "2/3", 0.5]], "relaxed_in": "r²SCAN", "starting_structure": "a guess, made by putting other elements into another crystal's structure, and relaxing or resizing it with learned potentials"}, "values": {"plasma_frequency_eV": 1.8, "rms_fermi_velocity_1e5_m_per_s": 2.99, "resistivity_times_mean_free_path_1e-16_ohm_m2": 51.7, "lowest_plasma_frequency_eV": 1.36, "highest_plasma_frequency_eV": 2.47, "resistivity_times_mean_free_path_along_best_axis_1e-16_ohm_m2": 32.4, "resistivity_times_mean_free_path_along_worst_axis_1e-16_ohm_m2": 73.6}, "ground_state": {"method": "r²SCAN", "program": "dft", "energy_above_hull_meV_per_atom": 0, "magnetic_order": "none"}, "notes_on_the_results": {"notes": ["The plasma frequency is 1.36 eV in the ab plane and 2.47 along c, with a root mean square of 1.80. On their own k-mesh, these sums have 0.26 states per eV and atom at the Fermi level.", "The resistivity times λ is 73.6 × 10⁻¹⁶ Ω m² in the ab plane and 32.4 along c, with a harmonic mean of 51.7."]}, "run_times": {"this_property": ["r²SCAN single point with band energies (9 atoms, 360 k-points, bands at 56 k-points): 25 s on 4 vCPUs (AMD EPYC).", "r²SCAN single point with band energies, 8 runs (9 atoms, 360 k-points): from 9 s (bands at 126 k-points) to 43 s (bands at 1,610 k-points) on 16 vCPUs (AMD EPYC), summing to 2.5 min.", "BoltzTraP2, band interpolation and Boltzmann transport, 5 runs (9 atoms, 6 bands): from 5 s (56 irreducible k-points) to 26 s (1,610 irreducible k-points) on 4 vCPUs (AMD EPYC), summing to 50 s.", "Together these used 45 vCPU-minutes."]}}